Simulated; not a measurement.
{"formula": "ZnMnGa4S8", "space_group": "C2", "property": "altermagnetism and spin splitting", "method": {"name": "r²SCAN", "program": "dft", "known_error": "Its classing of a given order agreed with a second analysis for all 137 antiferromagnets in our tests, so it is as sure as the calculated order and structure."}, "notes": ["These values belong to the calculated collinear order, which may well not be the real one, and another order would have others.", "In the calculated order, spins are opposed in half of the Mn–Mn pairs at 6.42 Å and in all at 7.60 Å. The real crystal's pattern can be another.", "The remaining notes are on the crystal's structure and ground state.", "r²SCAN can choose the wrong magnetic order, or give one to a crystal that really has none."], "caution": "The crystal's structure or ground state is in some doubt; see the notes after the results.", "structure": {"cell": {"a": 7.604, "b": 10.358, "c": 7.605, "beta": 90.03}, "sites": [["Zn", "2a", 0, 0, 0], ["Mn", "2b", 0, 0.4992, 0.5], ["Ga", "2a", 0, 0.4989, 0], ["Ga", "2b", 0, 1.0004, 0.5], ["Ga", "4c", 0.2493, 0.2497, 0.7534], ["S", "4c", 0.001, 0.8708, 0.7453], ["S", "4c", 0.0039, 0.3673, 0.2401], ["S", "4c", 0.241, 0.1322, 0.4994], ["S", "4c", 0.2445, 0.6283, 0.9959]], "relaxed_in": "r²SCAN", "starting_structure": "a guess, made by putting other elements into another crystal's structure, and relaxing or resizing it with learned potentials"}, "values": {"is_altermagnet": false, "largest_spin_moment_within_a_sphere_μB": 4.18}, "ground_state": {"method": "r²SCAN", "program": "dft", "energy_above_hull_meV_per_atom": 1, "magnetic_order": "antiferromagnetic"}, "notes_on_the_results": {"notes": ["It isn't an altermagnet, since a translation takes one spin's atoms to the other's, which makes the two spins' bands the same at every k-point. None of the orders that were searched is one.", "The remaining notes are on the crystal's structure and ground state.", "Without a U, the gap in r²SCAN of a compound with moments on an open d shell can be several times too narrow."]}}